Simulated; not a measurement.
{"material": "Fd-3m Lu₂Ti₂O₇(110) on F-43m CdS(110)", "family": "junctions of semiconductors and insulators", "design": {"substrate": "CdS F-43m", "film": "Lu2Ti2O7", "fit": 1}, "method": "One abrupt interface between two stoichiometric slabs in vacuum, at 0 K, with the film strained to the substrate. Indices are on the axes of each space group's standard setting. Each crystal was relaxed beforehand in r²SCAN+rVV10 in VASP. The learned potential PET-MAD ranked its faces and endings, and with D3 chose the arrangement, and but for magnetic metals and some other magnets set the film's thinning and inner displacements and each slab's far face, which DFT holds as they are. r²SCAN+rVV10 in our DFT code (PAW, 480 eV, dipole correction) relaxed up to 6 Å on each side of the interface, and the same atoms of each slab alone, for up to three pairs of endings. The values are those of the pair with the highest work of separation less the cost of its two cuts, which is the potential's less what the bare slabs gain in DFT. Band edges are those of the unstrained bulk crystals in HSE06, plus any spin–orbit shift from r²SCAN in VASP, lined up by the atoms' potentials in each slab's middle, and followed to the interface along any field there.", "check_against_measurements": {"summary": "The valence offsets were compared with published measurements on 103 pairs, whatever face was measured, and the conduction offsets on 40, many of them derived from measured gaps. They were 0.91 and 0.93 eV off (root mean square). Half of the valence offsets were within 0.38 eV, but 19 missed by over 1 eV, and the worst by 3.9 eV. Sorted afterwards, those with a face that is said to be made neutral by a partly filled plane, or with a warning of a field, did no better than predicting no change, and those with a gap of over 6 eV were about 1.2 eV off. The work and the dipole are unchecked. About a fifth of the library was added after this comparison: most of its magnets, ordered alloys and semimetals, every crystal of over 24 atoms, and those with Pr, Nd or a noble gas.", "properties": {"valence offset": {"bar": "missed, with a mean error in a change of 0.92 eV, against a bar of 0.35 and 1.76 for predicting no change", "least_change_taken_as_resolved": "0.95 eV"}, "conduction offset": {"bar": "missed, with a mean error in a change of 0.70 eV, against a bar of 0.35 and 1.42 for predicting no change", "least_change_taken_as_resolved": "0.95 eV"}}}, "known_limit": "Where our DFT code holds a lanthanide's 4f shell in the core, it uses pslibrary's PAW files with an added f projector. That projector was set by agreement with VASP, so a repeat in VASP isn't wholly independent. Our DFT code often warns that a k-mesh, which is shifted off Γ, lacks the crystal's symmetry. For 107 bulk crystals with that warning, the HSE06 gaps were within 0.1 eV of VASP's. Its effect on the slabs is untested.", "warnings": ["The 4f electrons of Lu are held in the core, as for a trivalent atom, by pslibrary's PAW files with an added f projector that was set by agreement with VASP.", "Nothing tests how far the two crystals would react in time, or whether this interface could be grown. Other faces, endings or oxygen contents can give very different values."], "caution": "Some of these results are doubtful; see the notes after them.", "substrate": {"formula": "CdS", "space_group": "F-43m", "lattice_lengths_A": [5.862, 5.862, 5.862], "face": "(110)", "cells_in_the_ending": 1, "outer_planes_before_relaxing": "CdS, CdS at 2.1 Å", "on_the_relaxed_bare_face": "each element's outermost atom lies at a depth of 0.0 Å for S and 0.7 Å for Cd", "hse06_gap_eV": 2.11, "r2scan_rvv10_gap_without_spin_orbit_coupling_eV": 1.5, "spin_orbit_coupling_included": true, "bare_ionisation_energy_eV": 6.7, "bare_electron_affinity_eV": 4.59}, "film": {"formula": "Lu2Ti2O7", "space_group": "Fd-3m", "lattice_lengths_A": [9.937, 9.937, 9.937], "face": "(110)", "cells_in_the_ending": 1, "outer_planes_before_relaxing": "LuTiO₂, O₂ at 0.6 Å, Lu₂Ti₂O₆ at 2.0 Å (the cut goes through a plane of Lu₂Ti₂O₄, and leaves it partly filled, with LuTiO₂)", "on_the_relaxed_bare_face": "each element's outermost atom lies at a depth of 0.0 Å for O, 0.3 Å for Ti and 0.4 Å for Lu", "note": "The lattice lengths are the unstrained crystal's, and the bare levels the strained film's.", "hse06_gap_eV": 4.27, "r2scan_rvv10_gap_without_spin_orbit_coupling_eV": 3.05, "spin_orbit_coupling_included": true, "bare_ionisation_energy_eV": 7.21, "bare_electron_affinity_eV": 2.94}, "fit": "1 cell of Lu₂Ti₂O₇(110) on 3 of CdS(110), with [1-10] along [1-1-2], in 72.9 Å² and 198 atoms; the film is strained by +2.2% and +2.2% in the plane and −1.3% along its normal", "values": {"valence_offset_eV": -1.15, "conduction_offset_eV": 1.01, "work_of_separation_J_per_m2": 0.55, "shortest_distance_across_A": 2.17, "interface_dipole_eV": -0.64, "alignment": "straddling (type I), with the lower conduction edge in CdS and the higher valence edge in CdS"}, "standard_errors": {}, "definitions": {"valence_offset_eV": "The film's valence edge less the substrate's.", "conduction_offset_eV": "The film's conduction edge less the substrate's.", "work_of_separation_J_per_m2": "The energy to part the interface into two relaxed slabs, with the film still strained.", "shortest_distance_across_A": "The shortest distance between an atom of the substrate and one of the film.", "interface_dipole_eV": "How far joining raises the film's levels against the substrate's, from where a common vacuum level puts them."}, "search": ["the learned potential PET-MAD, with D3's dispersion, relaxed 32 placings, and has a work of separation of 0.56 J/m² for this one", "CdS ends, before relaxing and in one cell of its face, in CdS, CdS at 2.1 Å", "Lu₂Ti₂O₇ ends, before relaxing and in one cell of its face, in LuTiO₂, O₂ at 0.6 Å, Lu₂Ti₂O₆ at 2.0 Å (the cut goes through a plane of Lu₂Ti₂O₄, and leaves it partly filled, with LuTiO₂)"], "other_endings": [], "bonding": "shortest distance across 2.17 Å (O–Cd, the film's atom first); contacts within 1.17 times their covalent radii and 0.7 Å of both atoms' shortest: O–Cd 2.7 per nm² at 2.17–2.43 Å, Ti–S 1.4 per nm² at 2.52 Å, Lu–S 1.4 per nm² at 2.96 Å", "structure": {"cell_A": [[4.145, 5.862, 0.0], [-8.29, 5.862, 0.0], [0.0, 0.0, 57.6]], "symbols": "Cd S Cd S Cd S Cd S Cd S Cd S Cd S Cd S Cd S Cd S Cd S Cd S Cd S Cd S Cd S Cd S Cd S Cd S Cd S Cd S Cd S Cd S Cd S Cd S Cd S Cd S Cd S Cd S Cd S Cd S Cd S Cd S Cd S O O Lu Ti O O Lu Lu Ti Ti O O O O O O O O O O Lu Lu Ti Ti O O O O Lu Lu Ti Ti O O O O O O O O O O Lu Lu Ti Ti O O O O Lu Lu Ti Ti O O O O O O O O O O Lu Lu Ti Ti O O O O Lu Lu Ti Ti O O O O O O O O O O Lu Lu Ti Ti O O O O Lu Lu Ti Ti O O O O O O O O O O Lu Lu Ti Ti O O O O Lu Lu Ti Ti O O O O O O O O Lu Ti O O", "substrate_atoms": 66, "positions_from_the_learned_potential_A": [[-4.14, 6.3, 7.57], [-2.06, 7.45, 6.92], [-2.07, 8.83, 9.02], [-4.14, 10.28, 9.19], [-4.14, 5.91, 11.25], [-2.07, 7.37, 11.16], [-2.07, 8.79, 13.26], [-4.15, 10.26, 13.26], [-4.15, 5.86, 15.33], [-2.07, 7.33, 15.33], [-2.07, 8.79, 17.41], [-4.15, 10.26, 17.41], [-4.15, 5.86, 19.48], [-2.07, 7.33, 19.48], [-2.07, 8.79, 21.55], [-4.15, 10.26, 21.55], [-4.17, 5.83, 23.62], [-2.11, 7.3, 23.57], [-2.14, 8.66, 25.76], [-4.09, 10.32, 25.77], [-4.54, 6.01, 27.49], [-2.07, 6.62, 27.17], [0.01, 0.44, 7.57], [-6.21, 7.45, 6.92], [2.08, 2.96, 9.02], [0.01, 4.42, 9.19], [0.0, 0.05, 11.25], [-6.21, 7.37, 11.16], [2.07, 2.93, 13.26], [0.0, 4.4, 13.26], [0.0, 0.0, 15.33], [-6.22, 7.33, 15.33], [2.07, 2.93, 17.41], [0.0, 4.4, 17.41], [0.0, 0.0, 19.48], [-6.22, 7.33, 19.48], [2.07, 2.93, 21.55], [0.0, 4.4, 21.55], [0.0, 0.0, 23.61], [-6.2, 7.33, 23.63], [-6.11, 8.75, 25.74], [0.15, 4.36, 25.58], [0.03, 0.54, 27.33], [-6.28, 7.65, 27.98], [0.01, 6.3, 7.57], [-2.06, 1.59, 6.92], [-2.07, 2.96, 9.02], [-4.14, 4.42, 9.19], [0.0, 5.91, 11.25], [-2.07, 1.51, 11.16], [-2.07, 2.93, 13.26], [-4.15, 4.4, 13.26], [0.0, 5.86, 15.33], [-2.07, 1.47, 15.33], [-2.07, 2.93, 17.41], [-4.15, 4.4, 17.41], [0.0, 5.86, 19.48], [-2.07, 1.47, 19.48], [-2.07, 2.93, 21.55], [-4.15, 4.4, 21.55], [0.01, 5.93, 23.58], [-2.05, 1.51, 23.65], [-2.07, 3.15, 25.64], [-4.31, 4.31, 25.65], [0.35, 5.95, 27.49], [-2.06, 1.8, 27.77], [2.42, 5.61, 50.67], [0.1, 2.36, 50.68], [-5.83, 9.04, 50.33], [-0.01, 0.5, 50.4], [-6.24, 6.65, 50.21], [-3.73, 10.17, 50.21], [-0.73, 3.17, 48.72], [1.36, 6.14, 48.71], [-5.14, 6.23, 48.77], [-2.97, 9.28, 48.77], [1.46, 3.85, 48.66], [-2.72, 2.4, 48.73], [-5.42, 4.33, 48.87], [-4.25, 7.89, 49.17], [-0.42, 0.78, 48.68], [-0.87, 5.49, 48.9], [-6.08, 6.76, 47.31], [-3.63, 5.64, 47.56], [-1.9, 8.05, 47.59], [-3.79, 9.99, 47.32], [-4.05, 3.35, 47.42], [2.2, 3.32, 46.77], [0.2, 0.34, 46.88], [-1.71, 6.1, 47.38], [2.55, 5.68, 46.67], [0.08, 6.57, 46.72], [-1.57, 4.24, 46.72], [0.1, 2.21, 46.66], [-2.78, 8.98, 45.28], [-4.74, 6.15, 45.31], [1.24, 6.23, 45.26], [-0.86, 3.28, 45.26], [-4.89, 3.95, 45.38], [-4.87, 8.33, 45.24], [0.95, 4.21, 45.23], [-2.42, 2.2, 45.21], [-2.51, 6.67, 45.34], [-7.33, 5.65, 45.31], [0.07, 6.65, 43.83], [2.5, 5.7, 43.83], [0.08, 2.26, 43.83], [-1.66, 4.23, 43.83], [-5.97, 9.1, 43.54], [-3.9, 3.25, 43.54], [-1.83, 6.18, 43.55], [-8.04, 6.17, 43.55], [-3.72, 5.7, 43.26], [-6.14, 6.65, 43.27], [-3.74, 10.09, 43.26], [-1.99, 8.12, 43.27], [-0.79, 3.24, 41.81], [1.29, 6.17, 41.81], [-4.93, 6.18, 41.81], [-2.87, 9.11, 41.81], [1.26, 3.99, 41.81], [-2.84, 2.5, 41.81], [-5.31, 4.24, 41.81], [-4.57, 8.11, 41.82], [-0.43, 0.77, 41.81], [-1.15, 5.71, 41.81], [-6.14, 6.65, 40.36], [-3.72, 5.7, 40.37], [-1.99, 8.12, 40.36], [-3.74, 10.09, 40.36], [-3.9, 3.24, 40.08], [-5.98, 9.11, 40.08], [-8.05, 6.18, 40.08], [-1.82, 6.17, 40.08], [2.5, 5.7, 39.8], [0.07, 6.65, 39.8], [-1.66, 4.23, 39.79], [0.08, 2.26, 39.8], [-2.86, 9.11, 38.35], [-4.93, 6.17, 38.35], [1.28, 6.18, 38.34], [-0.79, 3.25, 38.34], [-4.96, 3.99, 38.35], [-4.91, 8.36, 38.35], [0.91, 4.24, 38.34], [-2.5, 2.25, 38.35], [-2.5, 6.63, 38.35], [-7.37, 5.71, 38.35], [0.07, 6.65, 36.89], [2.5, 5.7, 36.9], [0.08, 2.26, 36.89], [-1.66, 4.23, 36.9], [-5.97, 9.1, 36.61], [-3.9, 3.25, 36.61], [-1.83, 6.18, 36.61], [-8.04, 6.17, 36.62], [-3.72, 5.7, 36.33], [-6.14, 6.65, 36.33], [-3.74, 10.09, 36.33], [-1.99, 8.12, 36.33], [-0.67, 2.95, 34.78], [1.28, 6.13, 34.99], [-4.97, 6.24, 34.9], [-2.91, 9.14, 34.91], [1.32, 3.94, 34.77], [-2.8, 2.44, 34.93], [-5.25, 4.22, 34.92], [-4.48, 8.07, 34.95], [-0.45, 0.74, 34.81], [-1.1, 5.76, 34.85], [-6.12, 6.62, 33.43], [-3.66, 5.71, 33.49], [-1.94, 8.1, 33.48], [-3.61, 10.13, 33.46], [-3.96, 3.37, 33.37], [2.18, 3.33, 32.73], [-7.88, 6.08, 32.78], [-1.87, 6.22, 33.24], [2.66, 5.6, 32.4], [0.15, 6.68, 32.83], [-1.71, 4.14, 32.9], [0.13, 2.18, 32.63], [-2.74, 9.06, 31.5], [-4.83, 6.15, 31.43], [1.14, 6.17, 31.42], [-0.93, 3.43, 31.41], [-4.71, 3.9, 31.53], [-4.74, 8.29, 31.43], [0.79, 4.28, 31.29], [-2.27, 2.07, 31.07], [-2.48, 6.64, 31.43], [-7.05, 5.51, 31.25], [0.01, 6.46, 29.83], [-1.65, 4.36, 30.02], [-3.69, 3.25, 29.78], [-1.9, 6.47, 29.68], [-3.87, 5.52, 29.5], [-1.79, 8.35, 29.63]], "relaxed_positions_A": [[-4.14, 6.3, 7.57], [-2.06, 7.45, 6.92], [-2.07, 8.83, 9.02], [-4.14, 10.28, 9.19], [-4.14, 5.91, 11.25], [-2.07, 7.37, 11.16], [-2.07, 8.79, 13.26], [-4.15, 10.26, 13.26], [-4.15, 5.86, 15.33], [-2.07, 7.33, 15.33], [-2.07, 8.79, 17.41], [-4.15, 10.26, 17.41], [-4.15, 5.86, 19.48], [-2.07, 7.33, 19.48], [-2.07, 8.79, 21.55], [-4.15, 10.26, 21.55], [-4.18, 5.83, 23.62], [-2.12, 7.31, 23.58], [-2.16, 8.67, 25.75], [-4.12, 10.33, 25.78], [-4.58, 6.03, 27.55], [-2.1, 6.64, 27.19], [0.01, 0.44, 7.57], [-6.21, 7.45, 6.92], [2.08, 2.96, 9.02], [0.01, 4.42, 9.19], [0.0, 0.05, 11.25], [-6.21, 7.37, 11.16], [2.07, 2.93, 13.26], [0.0, 4.4, 13.26], [0.0, 0.0, 15.33], [-6.22, 7.33, 15.33], [2.07, 2.93, 17.41], [0.0, 4.4, 17.41], [0.0, 0.0, 19.48], [-6.22, 7.33, 19.48], [2.07, 2.93, 21.55], [0.0, 4.4, 21.55], [-0.01, 0.0, 23.62], [-6.21, 7.33, 23.63], [-6.12, 8.75, 25.73], [0.12, 4.36, 25.57], [0.01, 0.56, 27.36], [-6.32, 7.71, 28.01], [0.01, 6.3, 7.57], [-2.06, 1.59, 6.92], [-2.07, 2.96, 9.02], [-4.14, 4.42, 9.19], [0.0, 5.91, 11.25], [-2.07, 1.51, 11.16], [-2.07, 2.93, 13.26], [-4.15, 4.4, 13.26], [0.0, 5.86, 15.33], [-2.07, 1.47, 15.33], [-2.07, 2.93, 17.41], [-4.15, 4.4, 17.41], [0.0, 5.86, 19.48], [-2.07, 1.47, 19.48], [-2.07, 2.93, 21.55], [-4.15, 4.4, 21.55], [0.0, 5.93, 23.58], [-2.06, 1.52, 23.66], [-2.1, 3.15, 25.64], [-4.33, 4.34, 25.68], [0.33, 5.95, 27.48], [-2.1, 1.82, 27.79], [2.42, 5.6, 50.63], [0.1, 2.35, 50.64], [-5.83, 9.03, 50.29], [-0.0, 0.49, 50.36], [-6.24, 6.64, 50.17], [-3.73, 10.17, 50.17], [-0.72, 3.17, 48.68], [1.37, 6.13, 48.67], [-5.14, 6.23, 48.73], [-2.97, 9.27, 48.73], [1.47, 3.84, 48.62], [-2.71, 2.4, 48.69], [-5.42, 4.32, 48.83], [-4.24, 7.88, 49.13], [-0.41, 0.78, 48.64], [-0.86, 5.49, 48.86], [-6.08, 6.75, 47.27], [-3.62, 5.63, 47.52], [-1.9, 8.04, 47.55], [-3.78, 9.98, 47.28], [-4.04, 3.34, 47.38], [2.2, 3.32, 46.73], [0.21, 0.33, 46.83], [-1.7, 6.09, 47.34], [2.55, 5.67, 46.63], [0.09, 6.57, 46.68], [-1.56, 4.23, 46.68], [0.1, 2.2, 46.62], [-2.78, 8.97, 45.24], [-4.73, 6.14, 45.27], [1.24, 6.23, 45.22], [-0.85, 3.27, 45.22], [-4.88, 3.94, 45.34], [-4.86, 8.32, 45.2], [0.96, 4.2, 45.19], [-2.42, 2.19, 45.17], [-2.5, 6.66, 45.3], [-7.32, 5.64, 45.27], [0.08, 6.65, 43.79], [2.5, 5.69, 43.79], [0.09, 2.25, 43.79], [-1.66, 4.22, 43.79], [-5.96, 9.09, 43.5], [-3.9, 3.24, 43.5], [-1.82, 6.17, 43.51], [-8.03, 6.17, 43.51], [-3.72, 5.69, 43.22], [-6.14, 6.64, 43.23], [-3.73, 10.08, 43.22], [-1.99, 8.12, 43.23], [-0.78, 3.24, 41.77], [1.3, 6.17, 41.77], [-4.93, 6.17, 41.77], [-2.86, 9.1, 41.77], [1.27, 3.98, 41.77], [-2.84, 2.49, 41.77], [-5.3, 4.23, 41.77], [-4.57, 8.1, 41.78], [-0.42, 0.76, 41.77], [-1.15, 5.71, 41.77], [-6.14, 6.65, 40.32], [-3.71, 5.69, 40.33], [-1.98, 8.12, 40.32], [-3.73, 10.08, 40.32], [-3.89, 3.23, 40.03], [-5.97, 9.1, 40.03], [-8.04, 6.17, 40.04], [-1.82, 6.17, 40.04], [2.5, 5.69, 39.75], [0.08, 6.64, 39.76], [-1.66, 4.22, 39.75], [0.09, 2.25, 39.76], [-2.86, 9.1, 38.31], [-4.92, 6.17, 38.31], [1.29, 6.17, 38.3], [-0.79, 3.24, 38.3], [-4.95, 3.98, 38.31], [-4.91, 8.35, 38.31], [0.92, 4.23, 38.3], [-2.49, 2.24, 38.31], [-2.5, 6.62, 38.31], [-7.37, 5.71, 38.31], [0.08, 6.65, 36.85], [2.5, 5.69, 36.86], [0.09, 2.25, 36.85], [-1.66, 4.22, 36.86], [-5.96, 9.09, 36.57], [-3.9, 3.24, 36.57], [-1.82, 6.17, 36.57], [-8.03, 6.17, 36.58], [-3.72, 5.69, 36.29], [-6.14, 6.64, 36.29], [-3.73, 10.08, 36.29], [-1.99, 8.12, 36.29], [-0.65, 2.9, 34.75], [1.25, 6.12, 34.99], [-4.96, 6.23, 34.87], [-2.9, 9.13, 34.88], [1.32, 3.93, 34.75], [-2.77, 2.41, 34.93], [-5.21, 4.19, 34.89], [-4.49, 8.07, 34.92], [-0.44, 0.73, 34.78], [-1.08, 5.76, 34.83], [-6.1, 6.6, 33.4], [-3.64, 5.69, 33.47], [-1.94, 8.08, 33.45], [-3.59, 10.12, 33.43], [-3.91, 3.34, 33.35], [2.2, 3.32, 32.74], [-7.86, 6.07, 32.75], [-1.86, 6.21, 33.21], [2.68, 5.57, 32.38], [0.19, 6.69, 32.85], [-1.69, 4.11, 32.91], [0.16, 2.17, 32.64], [-2.72, 9.05, 31.52], [-4.79, 6.13, 31.46], [1.17, 6.17, 31.43], [-0.91, 3.41, 31.41], [-4.7, 3.9, 31.55], [-4.71, 8.27, 31.48], [0.79, 4.27, 31.33], [-2.3, 2.08, 31.09], [-2.48, 6.64, 31.42], [-7.01, 5.48, 31.24], [0.02, 6.44, 29.84], [-1.67, 4.35, 30.04], [-3.68, 3.3, 29.81], [-1.86, 6.5, 29.69], [-3.9, 5.49, 29.53], [-1.75, 8.35, 29.65]], "largest_force_eV_per_A": 0.073}, "notes_on_the_results": {"warnings": ["In the slab of Lu₂Ti₂O₇, the elements' potentials have shifted from the bulk's by amounts that differ by 0.26 eV, and their mean places its edges.", "Lu₂Ti₂O₇'s bare levels, and so the dipole, are those of its partly filled plane, and may be far from a real surface's. So may the line-up, where the crystals hardly bond."]}, "run_times": ["structure search with the learned potential PET-MAD and D3 (198 atoms): 573 s on 16 vCPUs (AMD EPYC).", "r²SCAN+rVV10 potentials and edges of a bulk crystal in our DFT code (2 atoms): 13 s on 16 vCPUs (Intel Xeon).", "HSE06 band edges of a bulk crystal in our DFT code (2 atoms): 7 s on 16 vCPUs (Intel Xeon).", "r²SCAN+rVV10 potentials and edges of a bulk crystal in our DFT code (22 atoms): 30 s on 16 vCPUs (AMD EPYC).", "HSE06 band edges of a bulk crystal in our DFT code (22 atoms): 35 s on 60 vCPUs (AMD EPYC).", "r²SCAN+rVV10 relaxation of a slab in our DFT code, 3 runs (132 to 198 atoms): 966 to 5,740 s each on 16 vCPUs (Intel Xeon).", "r²SCAN+rVV10 single point of a slab in our DFT code, 2 runs (132 to 198 atoms): 322 to 4,506 s each on 16 vCPUs (Intel Xeon).", "r²SCAN+rVV10 relaxation of a slab in our DFT code (66 atoms): 29 s on 16 vCPUs (AMD EPYC).", "r²SCAN+rVV10 single point of a slab in our DFT code (66 atoms): 47 s on 16 vCPUs (AMD EPYC)."]}